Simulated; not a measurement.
{"formula": "Ce2PO2", "space_group": "P-3m1", "property": "magnetic ground state among collinear orders", "method": {"name": "r²SCAN", "program": "dft", "known_error": "On compounds of Ce, Yb and the actinides in our tests, it told rightly whether a magnet has a net moment or is an antiferromagnet in 29 of 41, and gave moments to 30 of 43 that have no magnetic order. Its competing phases and elements may have used any of our builds. Put on one zero, their energies agreed within 0.13 meV per atom in nine of ten, but about one magnetic run in fifty ended in another state."}, "notes": ["The moments are spins alone, and a site's is that within a sphere whose radius is about 0.4 of its atom's shortest bond.", "r²SCAN leaves the 4f electron of trivalent Ce at the Fermi level, which can make an insulator a metal. A partly filled 4f shell has several states in r²SCAN, and a calculation can end in one that is up to 0.1 eV per atom above the lowest.", "Without a U, r²SCAN can turn an insulating oxide or halide with moments into a metal.", "r²SCAN can give a metal moments that are too large, or that the real one lacks, and can choose the wrong order.", "The moment on Ce is the spin alone, without the orbital moment, which opposes the spin and is usually larger."], "caution": "Some of these results are doubtful; see the notes after them.", "structure": {"cell": {"a": 3.95, "c": 6.781}, "sites": [["Ce", "2d", "1/3", "2/3", 0.2756], ["P", "1a", 0, 0, 0], ["O", "2d", "1/3", "2/3", 0.6234]], "relaxed_in": "r²SCAN", "starting_structure": "a guess, made by putting other elements into another crystal's structure, and relaxing or resizing it with learned potentials"}, "values": {"magnetic_order": "antiferromagnetic", "kind_of_order_is_decided_in_this_method": false, "net_moment_μB_per_formula_unit": 0.0, "site_moments_μB": {"Ce": [0.53, -0.53]}, "list_of_orders": [{"order": "the ground state's order (spins opposed in none of the Ce–Ce pairs at 3.80 Å and all at 4.38 Å)", "energy_meV_per_magnetic_atom": -0.3}, {"order": "parallel spins", "energy_meV_per_magnetic_atom": 0}, {"order": "spins opposed in 1/3 of the Ce–Ce pairs at 3.80 Å and 1/3 at 4.38 Å", "energy_meV_per_magnetic_atom": 4.4}, {"order": "spins opposed in 1/3 of the Ce–Ce pairs at 3.80 Å and 2/3 at 4.38 Å", "energy_meV_per_magnetic_atom": 5.3}, {"order": "spins opposed in all of the Ce–Ce pairs at 3.80 Å and none at 4.38 Å", "energy_meV_per_magnetic_atom": 23}]}, "ground_state": {"method": "r²SCAN", "program": "dft", "energy_above_hull_meV_per_atom": 0}, "notes_on_the_results": {"notes": ["By their coarse meshes of k-points, the list's energies can be several meV off.", "The magnetic order is undecided, since the lowest states are too close to rank with confidence. One of them has a net moment of 1.0 μB per formula unit, and the values are for another. Spins are parallel out to 3.95 Å, and opposed in all of the Ce–Ce pairs at 4.38 Å and in none at 5.48 Å. The spins form (001) layers 3.0 to 3.7 Å apart, two up and two down.", "This is the lowest state found from 14 collinear starts. The list's distances and energies, per Ce, are from rougher runs with fewer k-points, on the structure relaxed from parallel spins. With the full k-points, and relaxed only where that promised a gain, this state lies 0.4 meV per Ce below parallel spins. Relaxing this order promised next to no gain, so its structure is the one to which the parallel start relaxed. The list leaves out further states, from +7.8 up."]}}